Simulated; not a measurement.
{"property": "ideal tensile strength", "host": "WC", "host_structure": "WC-type", "load": "tension along [2 -1 -1 0]", "series": ["Ideal strengths of WC-type WC", "The ideal strength of WC-type crystals in tension along [2 -1 -1 0]"], "definition": "The crystal is stretched along [2 -1 -1 0], which is z, with its atoms and the other five stresses relaxed. The x axis is along [0 0 0 1]. The ideal strength is the first peak of the true stress against the engineering strain, along a path that keeps the cell's periodicity and the symmetry that the load leaves. It is an upper bound for a crystal with no defects, and real ones usually fail far below it.", "method": "r²SCAN, PBEsol and RPBE each relaxed the crystal and followed its own path, in VASP 6.6.1 (a patched build), in a cell of 2 atoms with 9,261 k-points and Methfessel–Paxton smearing of 0.2 eV. All values are from plane waves to 600 eV and the PAW datasets W_sv_GW and C_GW_new. Stresses were corrected for the basis's Pulay stress. An optimiser of ours relaxed whatever the load's symmetry leaves free, until what was left should change the stress by about 1% or 0.02 GPa, though a point, even the peak, can be some 6% high where the crystal is about to give way. The highest point was then nudged, within that symmetry, and relaxed again more tightly. A fall of under 2% or 0.12 GPa isn't counted as a peak. The peak is the highest calculated point, so its strain can be off by half a step, and its stress can be about 2% low. The runs had no spin, and at the highest stress a start from parallel moments found no lower state. r²SCAN's path was tested near its highest stress, and further back if it was unstable there. The test took the phonons by finite displacements (Phonopy), at the 16 wavevectors of a supercell of 32 atoms with 216 k-points, and long waves in every direction from the elastic constants under that stress. It misses instabilities at other wavevectors, and any that has healed by that strain. Wavevectors are in the conventional cell's reciprocal vectors. There is no spin–orbit coupling, zero-point motion or temperature.", "known_errors": "On the cases calculated so far, the main method missed its check against published measurements, most of them taken from abstracts or at second hand: the limit in tension should be at least the strength of the best whiskers, nanowires and sheets, and was 2.4 times that at the median of 31 axes. But it was over 10% below in 5, mostly fcc metals along [1 1 0], whose measurements are themselves doubtful. Over all, the order was right in 84% of the pairs whose measurements differ by over 30%. In a sample of cases, a finer k-mesh with less smearing moved most peaks by under 1%, but several metals' by up to 7%. Where a curve pauses, the mesh can also decide whether that pause counts as the first peak, and so change the value severalfold. Single points in a second code, our DFT code, on the same structures gave most peak stresses within 2%, and all over 1 GPa within 6%. A metal's first slope is less certain than its peak. ", "peak_stress_GPa": {"r2SCAN": 68.8, "PBEsol": 66.3, "RPBE": 62.1}, "agreement": "The methods span 6.7 GPa, or 10% of their mean size.", "strain_at_the_peak_percent": {"r2SCAN": 25.0, "PBEsol": 22.5, "RPBE": 25.0}, "how_the_path_ends": {"r2SCAN, PBEsol and RPBE": "The stress passes through a smooth peak."}, "earlier_instability": "In r²SCAN no tested phonon or long wave is clearly unstable at a strain of 20.0%, where the stress is 97% of its highest.", "peak_stress_over_modulus_under_this_load_r2SCAN": 0.107, "unstrained_crystal": {"space_group": "P-6m2 (187)", "conventional_cell_to_which_the_indices_refer": {"r2SCAN": {"a_ang": 2.912, "c_ang": 2.836, "gamma": 120.0}, "PBEsol": {"a_ang": 2.899, "c_ang": 2.828, "gamma": 120.0}, "RPBE": {"a_ang": 2.933, "c_ang": 2.857, "gamma": 120.0}}, "modulus_under_this_load_from_the_elastic_constants_r2SCAN_GPa": 643, "the_same_from_a_parabola_through_the_path's_first_three_points_r2SCAN_GPa": 640, "structure_r2SCAN": {"cell_ang": [[0.0, 0.0, 2.912], [0.0, -2.522, -1.456], [2.836, 0.0, 0.0]], "atoms_ang": ["W 0.000 0.000 0.000", "C 1.418 -1.681 0.000"]}}, "path_r2SCAN": {"columns": ["strain_percent", "stress_GPa", "energy_meV_per_atom", "volume_change_percent", "strain_along_x_percent", "strain_along_y_percent", "the_W–C_bond_that_stretches_most_ang"], "rows": ["0.0 | 0.0 | 0.0 | 0.0 | 0.0 | 0.0 | 2.199", "1.0 | 6.21 | 2.0 | 0.6 | -0.1 | -0.3 | 2.205", "2.5 | 14.8 | 12.2 | 1.4 | -0.3 | -0.8 | 2.215", "5.0 | 27.1 | 46.1 | 2.8 | -0.6 | -1.5 | 2.231", "7.5 | 38.0 | 97.7 | 4.2 | -0.9 | -2.2 | 2.25", "10.0 | 47.0 | 164.4 | 5.6 | -1.1 | -2.9 | 2.27", "12.5 | 54.0 | 242.6 | 6.9 | -1.4 | -3.6 | 2.288", "15.0 | 59.3 | 329.5 | 7.9 | -1.7 | -4.5 | 2.307", "17.5 | 63.7 | 423.1 | 9.1 | -1.9 | -5.4 | 2.327", "20.0 | 66.9 | 521.1 | 10.3 | -2.1 | -6.2 | 2.349", "22.5 | 68.7 | 621.5 | 11.2 | -2.3 | -7.2 | 2.369", "25.0 | 68.8 | 721.9 | 11.5 | -2.5 | -8.5 | 2.385", "27.5 | 68.5 | 820.2 | 11.9 | -2.8 | -9.7 | 2.404", "30.0 | 66.5 | 914.1 | 11.6 | -3.0 | -11.5 | 2.418"]}, "tests_of_stability_r2SCAN": {"columns": ["strain_percent", "lowest_phonon", "stiffness_of_the_softest_long_wave_GPa"], "rows": ["20.0 | 3.40 THz at q = (0, 0, 0.5) | 49.2"]}, "path_PBEsol_strain_percent_and_stress_GPa": "0.0 0.02; 1.0 6.1; 2.5 14.6; 5.0 26.8; 7.5 37.2; 10.0 46.0; 12.5 52.9; 15.0 58.2; 17.5 62.5; 20.0 65.3; 22.5 66.3; 25.0 66.1; 27.5 65.4; 30.0 60.3", "path_RPBE_strain_percent_and_stress_GPa": "0.0 -0.01; 1.0 5.7; 2.5 13.6; 5.0 25.0; 7.5 34.6; 10.0 42.8; 12.5 49.1; 15.0 54.0; 17.5 57.8; 20.0 60.4; 22.5 62.0; 25.0 62.1; 27.5 61.8; 30.0 59.1", "at_the_highest_stress_r2SCAN": {"space_group": "Amm2 (38)", "stresses_xx_yy_zz_yz_xz_xy_GPa_tension_positive": [0.03, 0.02, 68.8, 0.0, 0.0, 0.0], "bonds_in_the_cell_with_their_lengths_unstrained_and_here_ang": ["4 W–C: 2.20 to 2.39", "2 W–C: 2.20 to 2.13"], "structure": {"cell_ang": [[0.0, 0.0, 3.64], [0.0, -2.308, -1.82], [2.764, 0.0, 0.0]], "atoms_ang": ["W 0.000 0.042 0.000", "C 1.382 -1.581 0.000"]}}, "run_times": ["r²SCAN relaxation of the crystal, in VASP (2 atoms): 256 s on 16 vCPUs (AMD EPYC).", "r²SCAN relaxations along the path, in VASP (2 atoms): 1,392 s on 16 vCPUs (AMD EPYC).", "r²SCAN single point at the peak, and a trial of moments, in VASP (2 atoms): 290 s on 16 vCPUs (AMD EPYC).", "r²SCAN phonons and stiffness of the unstrained crystal, in VASP (32 atoms): 1,684 s on 32 vCPUs (Intel Xeon).", "r²SCAN phonons and stiffness of the strained crystal, in VASP (32 atoms): 4,557 s on 32 vCPUs (Intel Xeon).", "PBEsol relaxation of the crystal, in VASP (2 atoms): 64 s on 16 vCPUs (AMD EPYC).", "PBEsol relaxations along the path, in VASP (2 atoms): 607 s on 16 vCPUs (AMD EPYC).", "RPBE relaxation of the crystal, in VASP (2 atoms): 47 s on 16 vCPUs (AMD EPYC).", "RPBE relaxations along the path, in VASP (2 atoms): 827 s on 16 vCPUs (AMD EPYC)."]}